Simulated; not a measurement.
{"formula": "EuPdAl4Si2", "space_group": "P4/mmm", "property": "orbital make-up of the electronic states", "method": {"name": "r²SCAN, with Löwdin's projections of the states", "program": "our DFT code", "known_error": "In our tests on 61 crystals, our DFT code and VASP agreed within 0.05 eV on a centre and 1 point on a share nine times in ten, but another choice of orbitals often changes a share by 10 to 60% of itself, and typically moves a centre by 0.1 eV, or by 0.3 for an early metal's d and 0.7 for a metal's p."}, "notes": ["Our DFT code projects the states on free atoms' orbitals, made orthogonal by Löwdin's method, and our own script averages over energy, so counts and shares are approximate.", "A shell's centre is the mean energy of the middle 80% of its filled states, over all its element's atoms, and its marks are the means around their 10% and 90% points. Its count includes its share of the bonds, so a formally empty shell has one too.", "Energies are from the Fermi level, and states are counted down to −12 eV, or −17 for Eu 5d, Al 3p and Si 3p. A shell may have gaps between its marks, so its centre is a mean and needn't be a level. Weight in a distant band can pull a mark far out, and the centre too.", "Densities of states are of both spins, and are converged to about 5%, except beside narrow peaks and in dips. Those at the Fermi level are averaged over about 0.1 eV, so beside a steep edge they take in its tail.", "The rest of the states lies in shells that aren't named, such as most elements' outer s, or in no orbital, as between the atoms. Most metals' empty p shells aren't projected on, so their neighbours' counts and shares take in part of that weight.", "The d shell of Eu is wide enough to take in part of the neighbours' states, so its weight in the filled states and at the Fermi level can be too high.", "These states are calculated without spin–orbit coupling, which would split Eu 4f.", "The remaining notes are on the crystal's structure and ground state.", "r²SCAN puts Eu's filled 4f levels too high, which narrows the gap of a compound of divalent Eu or closes it, and its volume can be 5% too small.", "r²SCAN can choose the wrong magnetic order in a metal."], "caution": "The crystal's structure or ground state is in some doubt; see the notes after the results.", "structure": {"cell": {"a": 4.248, "c": 8.041}, "sites": [["Eu", "1a", 0, 0, 0], ["Pd", "1b", 0, 0, 0.5], ["Al", "4i", 0, 0.5, 0.328], ["Si", "2h", 0.5, 0.5, 0.1448]], "relaxed_in": "r²SCAN", "starting_structure": "a guess, made by putting other elements into another crystal's structure, and relaxing or resizing it with learned potentials"}, "values": {"filled_shells": {"Eu 5d": {"electrons_per_atom": 1.9, "centre_eV": -3.89, "lower_mark_eV": -9.5, "upper_mark_eV": -0.8}, "Eu 4f": {"electrons_per_atom": 6.8, "centre_eV": -0.73, "lower_mark_eV": -0.9, "upper_mark_eV": -0.6}, "Pd 4d": {"electrons_per_atom": 9.3, "centre_eV": -5.0, "lower_mark_eV": -6.3, "upper_mark_eV": -3.5}, "Al 3p": {"electrons_per_atom": 2.0, "centre_eV": -4.28, "lower_mark_eV": -9.0, "upper_mark_eV": -1.0}, "Si 3p": {"electrons_per_atom": 3.0, "centre_eV": -4.14, "lower_mark_eV": -7.6, "upper_mark_eV": -1.5}}, "states_at_the_fermi_level_per_eV_per_atom": 0.24, "mean_states_per_eV_per_atom_in_ranges_from_the_fermi_level": {"−1.5 to 0 eV": 0.79, "−0.3 to 0 eV": 0.26, "0 to 0.3 eV": 0.22, "0 to 1.5 eV": 0.41}, "shares_at_the_fermi_level_percent": {"Al 3p": 29, "Si 3p": 18, "Eu 5d": 14, "Eu 4f": 13, "Pd 4d": 2, "the rest": 24}, "states_at_the_fermi_level_per_eV_per_atom_of_its_element": {"Eu 5d": 0.27, "Eu 4f": 0.25, "Pd 4d": 0.043, "Al 3p": 0.14, "Si 3p": 0.18}}, "ground_state": {"method": "r²SCAN", "program": "our DFT code", "energy_above_hull_meV_per_atom": 0, "magnetic_order": "ferromagnetic", "kind_of_order_is_decided_in_this_method": false}, "notes_on_the_results": {"notes": ["Within 1.5 eV of the Fermi level the density of states, per eV and atom and averaged over about 0.1 eV, is highest (3.34) at −0.70 eV. It stays above half of that from −0.83 to −0.63 eV. Within 1.5 eV of the Fermi level it is lowest (0.20) at +0.15 eV.", "The remaining notes are on the crystal's structure and ground state.", "The magnetic order is undecided, since the lowest states are too close to rank with confidence."]}, "run_times": {"this_property": ["Our DFT code, r²SCAN single point with density of states (8 atoms, 405 k-points, 2,048-point k-mesh for the density of states, spin-polarised): 43 s on 16 vCPUs (Intel Xeon)."]}}